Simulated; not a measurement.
{"material": "Pbam Ru₅Si₃(010) on P4/nmm LaOCl(001)", "family": "metals on semiconductors and insulators", "design": {"substrate": "LaOCl", "film": "Ru5Si3", "fit": 1}, "method": "One abrupt interface between two stoichiometric slabs in vacuum, at 0 K, with the film strained to the substrate. Indices are on the axes of each space group's standard setting. Each crystal was relaxed beforehand in r²SCAN+rVV10 in VASP. The learned potential PET-MAD ranked its faces and endings, and with D3 chose the arrangement, and but for magnetic metals and some other magnets set the film's thinning and inner displacements and each slab's far face, which DFT holds as they are. r²SCAN+rVV10 in our DFT code (PAW, 480 eV, dipole correction) relaxed up to 6 Å on each side of the interface, and the same atoms of each slab alone, for up to three pairs of endings. The values are those of the pair with the highest work of separation less the cost of its two cuts, which is the potential's less what the bare slabs gain in DFT. Band edges are those of the unstrained bulk crystals in HSE06, plus any spin–orbit shift from r²SCAN in VASP, lined up by the atoms' potentials in each slab's middle, and followed to the interface along any field there.", "check_against_measurements": {"summary": "The barriers were compared with published measurements on 249 pairs, whatever face was measured and with a pair's two barriers related by its measured gap, and were 0.45 eV off for electrons and 0.53 for holes (root mean square), with the largest misses on wide gaps. Their differences between two substrates under one metal beat predicting none, though for electrons only narrowly without the gaps of over 5 eV, but those between two metals on one substrate didn't: they were 0.44 eV off against 0.38, though 70% of those measured at 0.2 eV or more had the right sign. The works were compared with those of 62 pairs, mostly from liquid drops on ceramics or glass and then raised by 28% (the median by which the solid metals' calculated surface energies exceed their liquids' measured surface tensions), and were 0.76 J/m² too high on average, most of all on nitrides, SiC and diamond, and their differences were worse than predicting none (1.04 against 0.54 J/m²). The dipole is unchecked. Where two metals' barriers were calculated to differ by 0.65 eV or more, the measured difference was typically a third of that, so a ranking of metals is the calculation's, and may not hold in real contacts. The 25 electron barriers that were calculated at 0.6 eV or less, with 1.5 eV or more for holes, were 0.5 eV too low on average. About a fifth of the library was added after this comparison: most of its magnets, ordered alloys and semimetals, every crystal of over 24 atoms, and those with Pr, Nd or a noble gas. Eleven electron barriers with those metals, seven of them Cr's, were then 0.77 eV off, or 0.43 without Cr on BN, which was 2.2 eV too low. Three more were stopped unfinished.", "properties": {"electron barrier": {"bar": "missed, with an error in a change of substrate of 0.63 eV, against a bar of 0.40 and 1.31 for predicting no change", "least_change_taken_as_resolved": "0.65 eV"}, "hole barrier": {"bar": "missed, with an error in a change of substrate of 0.80 eV, against a bar of 0.40 and 1.71 for predicting no change", "least_change_taken_as_resolved": "0.8 eV"}}, "failed": {"a barrier's change between two metals on one substrate": "an error of 0.44 eV, against a bar of 0.40 and 0.38 for predicting no change", "work of separation": "an error in a change of 1.04 J/m², against a bar of 0.45 and 0.54 for predicting no change"}}, "known_limit": "Against measurements of liquid metals on crystals with a gap, this method's works of separation did worse than predicting no change. They are those of ideal, clean faces, and can be many times the measured ones, above all on diamond, SiC and nitrides.", "warnings": ["Nothing tests how far the two crystals would react in time, or whether this interface could be grown. Other faces, endings or oxygen contents can give very different values."], "substrate": {"formula": "LaOCl", "space_group": "P4/nmm", "lattice_lengths_A": [4.099, 4.099, 6.889], "face": "(001)", "cells_in_the_ending": 1, "outer_planes_before_relaxing": "Cl, La at 1.3 Å, O₂ at 2.5 Å", "on_the_relaxed_bare_face": "each element's outermost atom lies at a depth of 0.0 Å for Cl, 1.4 Å for La and 2.6 Å for O", "hse06_gap_eV": 5.6, "r2scan_rvv10_gap_without_spin_orbit_coupling_eV": 4.47, "spin_orbit_coupling_included": true, "bare_ionisation_energy_eV": 8.01, "bare_electron_affinity_eV": 2.41}, "film": {"formula": "Ru5Si3", "space_group": "Pbam", "lattice_lengths_A": [5.232, 9.775, 4.016], "face": "(010)", "cells_in_the_ending": 1, "outer_planes_before_relaxing": "RuSi, RuSi at 1.2 Å, Ru at 2.2 Å, Ru at 2.7 Å", "on_the_relaxed_bare_face": "each element's outermost atom lies at a depth of 0.0 Å for Si and 0.1 Å for Ru", "note": "The lattice lengths are the unstrained crystal's, and the bare levels the strained film's.", "bare_work_function_eV": 4.52}, "fit": "3 cells of Ru₅Si₃(010) on 4 of LaOCl(001), with [001] along [100], in 67.2 Å² and 144 atoms; the film is strained by +4.5% and +2.1% in the plane and −2.7% along its normal", "values": {"electron_barrier_eV": 1.44, "hole_barrier_eV": 4.17, "work_of_separation_J_per_m2": 0.58, "shortest_distance_across_A": 2.48, "interface_dipole_eV": 0.68}, "standard_errors": {}, "definitions": {"electron_barrier_eV": "The substrate's conduction edge less the Fermi level.", "hole_barrier_eV": "The Fermi level less the substrate's valence edge.", "work_of_separation_J_per_m2": "The energy to part the interface into two relaxed slabs, with the film still strained.", "shortest_distance_across_A": "The shortest distance between an atom of the substrate and one of the film.", "interface_dipole_eV": "How far joining raises the film's levels against the substrate's, from where a common vacuum level puts them."}, "search": ["the learned potential PET-MAD, with D3's dispersion, relaxed 30 placings of 3 pairs of endings, and has a work of separation of 0.73 J/m² for this one", "LaOCl ends, before relaxing and in one cell of its face, in Cl, La at 1.3 Å, O₂ at 2.5 Å", "Ru₅Si₃ ends, before relaxing and in one cell of its face, in RuSi, RuSi at 1.2 Å, Ru at 2.2 Å, Ru at 2.7 Å"], "other_endings": ["in the same DFT with Ru₅Si₃ ending in RuSi, Ru at 1.2 Å, Ru at 1.6 Å, RuSi at 2.6 Å, which ranks 0.09 J/m² behind: electron barrier 1.81 eV, hole barrier 3.79 eV, dipole +0.37 eV and work of separation 0.46 J/m², with a bare work function of 4.60 eV for Ru₅Si₃ and Ru–Cl nearest across (its joined cell's furthest atom, of Ru, moved 0.73 Å)", "in the same DFT with Ru₅Si₃ ending in RuSi, RuSi at 1.3 Å, RuSi at 2.5 Å, which ranks 0.35 J/m² behind: electron barrier 1.58 eV, hole barrier 4.02 eV, dipole +0.90 eV and work of separation 0.47 J/m², with a bare work function of 4.89 eV for Ru₅Si₃ and Ru–Cl nearest across (its joined cell's furthest atom, of Ru, moved 0.77 Å)"], "bonding": "shortest distance across 2.48 Å (Ru–Cl, the film's atom first); contacts within 1.17 times their covalent radii and 0.7 Å of both atoms' shortest: Ru–Cl 4.5 per nm² at 2.48–2.56 Å", "structure": {"cell_A": [[4.099, 0.0, 0.0], [0.0, 16.396, 0.0], [0.0, 0.0, 48.0]], "symbols": "Cl La O O La Cl Cl La O O La Cl Cl La O O La Cl Cl La O O La Cl Cl La O O La Cl Cl La O O La Cl Cl La O O La Cl Cl La O O La Cl Cl La O O La Cl Cl La O O La Cl Cl La O O La Cl Cl La O O La Cl Ru Si Ru Ru Si Ru Ru Si Ru Si Ru Ru Si Ru Ru Si Ru Si Ru Ru Si Ru Ru Si Ru Si Ru Ru Si Ru Ru Si Ru Si Ru Ru Si Ru Ru Si Ru Si Ru Ru Si Ru Ru Si Ru Si Ru Ru Si Ru Ru Si Ru Si Ru Ru Si Ru Ru Si Ru Si Ru Ru Si Ru Ru Si", "substrate_atoms": 72, "positions_from_the_learned_potential_A": [[2.05, 0.0, 7.02], [0.0, 2.05, 8.44], [0.01, 0.0, 9.65], [2.05, 2.05, 9.65], [2.05, 0.0, 10.86], [0.0, 2.05, 12.21], [2.05, 0.0, 14.01], [0.0, 2.05, 15.34], [0.0, 0.0, 16.56], [2.05, 2.05, 16.56], [2.05, 0.0, 17.77], [0.0, 2.05, 19.1], [2.05, 0.0, 20.9], [4.09, 2.04, 22.19], [4.1, 0.01, 23.49], [2.04, 2.03, 23.43], [2.05, 0.02, 24.67], [4.08, 2.36, 25.91], [2.05, 4.1, 7.02], [0.0, 6.15, 8.44], [0.01, 4.1, 9.65], [2.05, 6.15, 9.65], [2.05, 4.1, 10.86], [0.0, 6.15, 12.21], [2.05, 4.1, 14.01], [0.0, 6.15, 15.34], [0.0, 4.1, 16.56], [2.05, 6.15, 16.56], [2.05, 4.1, 17.77], [0.0, 6.15, 19.1], [2.05, 4.1, 20.9], [4.09, 6.16, 22.16], [4.09, 4.11, 23.35], [2.04, 6.16, 23.4], [2.04, 4.12, 24.56], [4.06, 6.03, 25.94], [2.05, 8.2, 7.02], [0.0, 10.25, 8.44], [0.01, 8.2, 9.65], [2.05, 10.25, 9.65], [2.05, 8.2, 10.86], [0.0, 10.25, 12.21], [2.05, 8.2, 14.01], [0.0, 10.25, 15.34], [0.0, 8.2, 16.56], [2.05, 10.25, 16.56], [2.05, 8.2, 17.77], [0.0, 10.25, 19.1], [2.05, 8.2, 20.9], [0.0, 10.24, 22.25], [0.0, 8.18, 23.43], [2.05, 10.25, 23.47], [2.05, 8.15, 24.66], [0.03, 10.04, 25.89], [2.05, 12.3, 7.02], [0.0, 14.35, 8.44], [0.01, 12.3, 9.65], [2.05, 14.35, 9.65], [2.05, 12.3, 10.86], [0.0, 14.35, 12.21], [2.05, 12.3, 14.01], [0.0, 14.35, 15.34], [0.0, 12.3, 16.56], [2.05, 14.35, 16.56], [2.05, 12.3, 17.77], [0.0, 14.35, 19.1], [2.05, 12.3, 20.9], [4.1, 14.34, 22.26], [0.0, 12.29, 23.51], [2.05, 14.34, 23.48], [2.05, 12.28, 24.7], [4.1, 14.4, 25.91], [1.78, 14.83, 40.98], [1.77, 1.12, 40.9], [3.83, 2.86, 40.27], [3.83, 0.25, 39.91], [1.78, 15.42, 38.8], [1.78, 1.92, 38.61], [3.83, 3.75, 37.73], [3.83, 0.92, 37.65], [1.78, 0.04, 36.6], [1.78, 3.05, 36.34], [3.83, 1.84, 35.5], [3.83, 15.5, 35.07], [1.78, 0.32, 34.22], [1.78, 2.76, 33.92], [3.83, 0.98, 32.96], [3.83, 3.77, 32.89], [1.77, 15.55, 31.97], [1.78, 1.6, 31.62], [3.83, 2.82, 30.78], [3.82, 0.07, 30.47], [1.79, 15.19, 29.55], [1.77, 1.69, 29.22], [3.85, 3.39, 28.19], [3.82, 0.89, 28.33], [1.78, 9.36, 40.98], [1.77, 12.05, 40.9], [3.83, 13.79, 40.27], [3.83, 11.18, 39.91], [1.78, 9.95, 38.8], [1.78, 12.85, 38.61], [3.83, 14.68, 37.73], [3.83, 11.85, 37.65], [1.78, 10.97, 36.6], [1.78, 13.98, 36.34], [3.83, 12.77, 35.5], [3.83, 10.04, 35.07], [1.78, 11.25, 34.22], [1.78, 13.69, 33.92], [3.83, 11.92, 32.96], [3.82, 14.59, 32.96], [1.78, 10.1, 31.96], [1.78, 12.52, 31.57], [3.82, 13.78, 30.8], [3.82, 11.1, 30.44], [1.78, 9.94, 29.54], [1.76, 12.78, 29.13], [3.84, 14.81, 28.3], [3.81, 12.09, 28.33], [1.78, 3.9, 40.98], [1.77, 6.58, 40.9], [3.83, 8.32, 40.27], [3.83, 5.71, 39.91], [1.78, 4.49, 38.8], [1.78, 7.38, 38.61], [3.83, 9.22, 37.73], [3.83, 6.38, 37.65], [1.78, 5.5, 36.6], [1.78, 8.52, 36.34], [3.83, 7.3, 35.5], [3.83, 4.57, 35.07], [1.78, 5.79, 34.22], [1.78, 8.23, 33.92], [3.83, 6.4, 32.87], [3.82, 9.11, 32.94], [1.78, 4.62, 31.81], [1.79, 7.02, 31.47], [3.85, 8.33, 30.77], [3.84, 5.54, 30.09], [1.8, 4.12, 29.44], [1.8, 7.58, 29.11], [3.85, 9.53, 28.27], [3.85, 7.04, 28.28]], "relaxed_positions_A": [[2.05, 0.0, 7.02], [0.0, 2.05, 8.44], [0.01, 0.0, 9.65], [2.05, 2.05, 9.65], [2.05, 0.0, 10.86], [0.0, 2.05, 12.21], [2.05, 0.0, 14.01], [0.0, 2.05, 15.34], [0.0, 0.0, 16.56], [2.05, 2.05, 16.56], [2.05, 0.0, 17.77], [0.0, 2.05, 19.1], [2.05, 0.0, 20.9], [4.09, 2.05, 22.2], [4.09, 0.03, 23.48], [2.04, 2.04, 23.43], [2.05, 0.04, 24.68], [4.08, 2.37, 25.91], [2.05, 4.1, 7.02], [0.0, 6.15, 8.44], [0.01, 4.1, 9.65], [2.05, 6.15, 9.65], [2.05, 4.1, 10.86], [0.0, 6.15, 12.21], [2.05, 4.1, 14.01], [0.0, 6.15, 15.34], [0.0, 4.1, 16.56], [2.05, 6.15, 16.56], [2.05, 4.1, 17.77], [0.0, 6.15, 19.1], [2.05, 4.1, 20.9], [4.09, 6.17, 22.17], [4.09, 4.11, 23.33], [2.04, 6.18, 23.39], [2.04, 4.13, 24.57], [4.08, 6.06, 25.86], [2.05, 8.2, 7.02], [0.0, 10.25, 8.44], [0.01, 8.2, 9.65], [2.05, 10.25, 9.65], [2.05, 8.2, 10.86], [0.0, 10.25, 12.21], [2.05, 8.2, 14.01], [0.0, 10.25, 15.34], [0.0, 8.2, 16.56], [2.05, 10.25, 16.56], [2.05, 8.2, 17.77], [0.0, 10.25, 19.1], [2.05, 8.2, 20.9], [-0.0, 10.26, 22.25], [-0.0, 8.21, 23.41], [2.05, 10.27, 23.47], [2.05, 8.17, 24.65], [0.01, 10.06, 25.92], [2.05, 12.3, 7.02], [0.0, 14.35, 8.44], [0.01, 12.3, 9.65], [2.05, 14.35, 9.65], [2.05, 12.3, 10.86], [0.0, 14.35, 12.21], [2.05, 12.3, 14.01], [0.0, 14.35, 15.34], [0.0, 12.3, 16.56], [2.05, 14.35, 16.56], [2.05, 12.3, 17.77], [0.0, 14.35, 19.1], [2.05, 12.3, 20.9], [4.09, 14.36, 22.27], [-0.0, 12.31, 23.52], [2.04, 14.36, 23.48], [2.05, 12.3, 24.72], [4.09, 14.44, 25.92], [1.8, 14.82, 41.1], [1.79, 1.1, 41.02], [3.85, 2.84, 40.4], [3.84, 0.24, 40.03], [1.79, 15.41, 38.92], [1.79, 1.9, 38.74], [3.84, 3.74, 37.85], [3.84, 0.9, 37.78], [1.79, 0.03, 36.72], [1.8, 3.04, 36.47], [3.85, 1.83, 35.62], [3.84, 15.49, 35.19], [1.79, 0.31, 34.34], [1.79, 2.75, 34.04], [3.85, 0.96, 33.08], [3.84, 3.73, 33.01], [1.79, 15.53, 32.07], [1.79, 1.58, 31.73], [3.84, 2.76, 30.87], [3.84, 0.03, 30.61], [1.8, 15.19, 29.66], [1.79, 1.53, 29.33], [3.87, 3.3, 28.29], [3.83, 0.85, 28.44], [1.8, 9.35, 41.1], [1.79, 12.04, 41.02], [3.85, 13.78, 40.4], [3.84, 11.17, 40.03], [1.79, 9.94, 38.92], [1.79, 12.84, 38.74], [3.84, 14.67, 37.85], [3.84, 11.84, 37.78], [1.79, 10.96, 36.72], [1.8, 13.97, 36.47], [3.85, 12.76, 35.62], [3.84, 10.02, 35.19], [1.79, 11.24, 34.34], [1.79, 13.68, 34.04], [3.85, 11.9, 33.07], [3.84, 14.53, 33.09], [1.8, 10.09, 32.05], [1.79, 12.49, 31.64], [3.84, 13.78, 30.91], [3.84, 11.07, 30.52], [1.8, 9.88, 29.65], [1.79, 12.82, 29.21], [3.85, 14.78, 28.37], [3.84, 12.08, 28.42], [1.8, 3.89, 41.1], [1.79, 6.57, 41.02], [3.85, 8.31, 40.4], [3.84, 5.7, 40.03], [1.79, 4.47, 38.92], [1.79, 7.37, 38.74], [3.84, 9.2, 37.85], [3.84, 6.37, 37.78], [1.79, 5.49, 36.72], [1.8, 8.51, 36.47], [3.85, 7.29, 35.62], [3.84, 4.56, 35.19], [1.79, 5.78, 34.34], [1.79, 8.22, 34.04], [3.84, 6.35, 32.97], [3.84, 9.1, 33.06], [1.79, 4.52, 31.87], [1.8, 6.91, 31.51], [3.85, 8.31, 30.88], [3.85, 5.49, 30.2], [1.81, 3.99, 29.49], [1.8, 7.58, 29.2], [3.85, 9.47, 28.37], [3.85, 6.98, 28.37]], "largest_force_eV_per_A": 0.076}, "run_times": ["structure search with the learned potential PET-MAD and D3 (144 atoms): 238 s on 16 vCPUs (AMD EPYC).", "r²SCAN+rVV10 potentials and edges of a bulk crystal in our DFT code (6 atoms): 6 s on 16 vCPUs (AMD EPYC).", "HSE06 band edges of a bulk crystal in our DFT code (6 atoms): 8 s on 16 vCPUs (AMD EPYC).", "r²SCAN+rVV10 relaxation of a slab in our DFT code, 7 runs (72 to 144 atoms): 60 to 2,215 s each on 16 vCPUs (AMD EPYC, Intel Xeon).", "r²SCAN+rVV10 single point of a slab in our DFT code, 7 runs (72 to 144 atoms): 54 to 469 s each on 16 vCPUs (AMD EPYC, Intel Xeon)."]}